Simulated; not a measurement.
{"property": "binding of a point defect to a dislocation", "host": "Ta", "host_structure": "bcc", "dislocation": "⟨100⟩ edge dislocation", "burgers_vector": "⟨100⟩, 3.28 Å long", "line": "⟨011⟩", "glide_plane": "{011}", "defect": "interstitial S", "series": ["Interstitials at the ⟨100⟩ edge dislocation in Ta, by defect", "Interstitial S at the dislocations of Ta, by dislocation", "Interstitial S at the ⟨100⟩ edge dislocation in bcc elements, by host"], "definition": "The defect's energy in the perfect crystal less that at its best place found at the core, each over the same cell without it, so that a positive value means attraction. The defect is defined by the atoms added and removed, and may take any shape.", "cell": "A periodic cell of 408 atoms, 9.3 Å long along the line, has two straight dislocations of opposite sign. Each lies 19 Å from the nearest other, and the cell was strained to cancel its mean normal stresses across the line, which leaves shear stresses of up to 0.1 GPa. One dislocation takes the defect.", "method": "Plane-wave PAW DFT in our DFT code, at 0 K, with no vibrations or spin–orbit coupling. Every run has a cutoff of 330 eV (the middle of its fade, and below the program's default for many elements), with our DFT code's larger frozen core for Ta, and Gaussian smearing of 0.25 eV. PBEsol relaxed the structures, at its own lattice. The values in r²SCAN and RPBE are single points on those, scaled to each one's own volume. Each supercell's energy follows our DFT code's search for lower electronic states, magnetic ones included. The reference is a perfect supercell of 252 atoms with the same length along the line. Forces are under 0.02 eV/Å, with the atoms over 11 Å across the line from the defect held, on a 1×1×2 k-mesh that is shifted by a quarter step. Half-shifted meshes of 2×2×7 and 3×3×7 in the two cells, run from the same moments with no new search, change PBEsol's binding by +0.07 eV, which is added to each method's value. They also decide between places within 0.08 eV.", "search": "At the core the learned potential PET-MAD made 88 relaxations, from unlike hollows and other places and from random leaps. DFT relaxed 1 structures: the lowest of those. The perfect crystal was searched likewise, with 1 in DFT.", "known_errors": "This kind of calculation narrowly missed its check against measurements. r²SCAN gave 9 of 13 bindings within a factor of 1.5 (median error 18%), while H in Al, N in Fe, O in Ta and Ag in Al were 36 to 70% too weak. Differences between like cases had 13 of 16 signs right, but a median error of 53%, where 50% was allowed. That covers only the hosts Al, Fe, Ni, Cu, Ag, Ta and W. In a test with embedded-atom potentials, this cell bound a vacancy 25% more strongly in W and 1% more strongly in Fe than a cell over twice as wide. In 5 DFT repeats, a line at least half as long again changed the binding by 0.015 eV (3%) on average. In 11 random cases, a search twice as wide and from another seed changed none by over 0.03 eV (3%). On nine bindings in Al, Cu, Mo and W, eight of them in smaller cells, r²SCAN in VASP differed by 0.012 eV (2%) on average, and by at most 0.035 eV (9%). On 27 in Al, Nb and Ta it differed by 0.029 eV (4%) on average, and most for Fe, whose moments differed too: by 0.12 eV (14%) in Ta, and by 0.23 eV in Nb, where our DFT code found no binding. In 58 tests of r²SCAN, PBEsol and RPBE on small cells, these settings gave forces within 0.5% of those at 600 eV with the default cores.", "binding_energy_eV": {"PBEsol": 2.85, "r²SCAN": 2.73, "RPBE": 2.58}, "agreement": "All find attraction. They span 0.27 eV, or 10% of their mean size.", "structures_in_PBEsol": {"about": "Of the main states. Atoms are given in Å from the guest, with z along the line, and at the core y normal to {011}. The crystal's nearest neighbours are 2.84 Å apart. An interstitial's clean site is the six nearest atoms of the clean cell. A Löwdin charge depends on its basis, and suits only a comparison of the two places.", "clean_core": {"atoms_unlike_the_crystal's_by_common_neighbour_analysis_in_4.64_ang_of_line": {"other": 10}}, "at_the_core": {"ang_from_the_core's_middle": 1.2, "side": "away from the extra half-plane (stretched)", "clean_site's_Voronoi_volume_percent_over_the_crystal's": 12.6, "nearest_atoms": "7 Ta at 2.46–2.57 Å", "host_atoms_that_moved_over_0.3_bonds": 0, "Lowdin_charge_e": 0.12, "moment_added_to_the_cell_muB": 0.0, "atoms": ["S 0.00 0.00 0.00", "Ta -2.40 0.54 0.00", "Ta 2.43 0.52 0.00", "Ta 0.05 2.49 0.00", "Ta 1.39 -2.07 0.00", "Ta -1.42 -2.08 0.00", "Ta 0.36 0.32 -2.52", "Ta 0.36 0.33 2.52", "Ta -0.05 -2.35 2.34", "Ta -0.05 -2.35 -2.35", "Ta -1.75 2.53 2.33", "Ta -1.75 2.53 -2.33", "Ta 1.88 2.63 2.30", "Ta 1.88 2.63 -2.30", "Ta -2.87 -1.77 2.31", "Ta -2.87 -1.77 -2.31", "Ta 2.83 -1.84 2.32", "Ta 2.83 -1.83 -2.32"]}, "in_the_perfect_crystal": {"nearest_atoms": "6 Ta at 2.23–2.38 Å", "host_atoms_that_moved_over_0.3_bonds": 0, "Lowdin_charge_e": 0.29, "moment_added_to_the_cell_muB": 0.0, "atoms": ["S 0.00 0.00 0.00", "Ta 0.00 1.58 -1.57", "Ta 0.00 -1.58 1.57", "Ta -1.69 1.20 1.17", "Ta 1.69 -1.20 -1.17", "Ta -1.69 -1.20 -1.18", "Ta 1.69 1.20 1.18", "Ta 0.00 1.16 3.46", "Ta 0.00 -1.16 -3.46", "Ta 0.00 -3.52 -1.11", "Ta 0.00 3.52 1.12", "Ta -3.30 -1.19 1.19", "Ta 3.30 1.19 -1.19", "Ta -3.30 1.19 -1.19", "Ta 3.30 -1.19 1.19", "Ta 1.71 1.19 -3.59", "Ta -1.71 -1.19 3.60", "Ta -1.71 1.19 -3.60", "Ta 1.71 -1.20 3.60", "Ta 1.72 3.61 -1.20", "Ta -1.71 3.61 -1.21", "Ta -1.72 -3.62 1.20", "Ta 1.71 -3.61 1.21"]}}, "run_times": ["PBEsol relaxation of the host alone in the dipole's cell, with a search for lower electronic states, in our DFT code (408 atoms): 94 s on one H100.", "a search of a defect's sites and shapes, with the learned potential PET-MAD, 2 runs (252 to 408 atoms): 364 to 859 s each on 16 vCPUs (AMD EPYC, Intel Xeon).", "PBEsol relaxation of the defect in the dipole's cell, with a search for lower electronic states, in our DFT code (409 atoms): 98 s on one H100.", "PBEsol single point of the host alone in the dipole's cell, on a finer mesh, in our DFT code (408 atoms): 31 s on one H100.", "PBEsol single point of the defect in the dipole's cell, on a finer mesh, in our DFT code (409 atoms): 29 s on one H100.", "r²SCAN single point of the defect in the dipole's cell, with a search for lower electronic states, in our DFT code (409 atoms): 133 s on one H100.", "r²SCAN single point of the host alone in the dipole's cell, with a search for lower electronic states, in our DFT code (408 atoms): 131 s on one H100.", "RPBE single point of the defect in the dipole's cell, with a search for lower electronic states, in our DFT code (409 atoms): 70 s on one H100.", "RPBE single point of the host alone in the dipole's cell, with a search for lower electronic states, in our DFT code (408 atoms): 87 s on one H100.", "PBEsol relaxation of the host alone in the perfect supercell, with a search for lower electronic states, in our DFT code (252 atoms): 33 s on one H100.", "PBEsol relaxation of the defect in the perfect supercell, with a search for lower electronic states, in our DFT code (253 atoms): 36 s on one H100.", "PBEsol single point of the host alone in the perfect supercell, on a finer mesh, in our DFT code (252 atoms): 27 s on one H100.", "PBEsol single point of the defect in the perfect supercell, on a finer mesh, in our DFT code (253 atoms): 24 s on one H100.", "r²SCAN single point of the defect in the perfect supercell, with a search for lower electronic states, in our DFT code (253 atoms): 56 s on one H100.", "r²SCAN single point of the host alone in the perfect supercell, with a search for lower electronic states, in our DFT code (252 atoms): 57 s on one H100.", "RPBE single point of the defect in the perfect supercell, with a search for lower electronic states, in our DFT code (253 atoms): 32 s on one H100.", "RPBE single point of the host alone in the perfect supercell, with a search for lower electronic states, in our DFT code (252 atoms): 38 s on one H100."]}